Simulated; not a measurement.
{"series": "The 180° wall on (31-40), an IDB* with a kink every 3½ cells, whose step moves those kinks, in bulk BeO that is strained across its polar axis", "what_changes": "the biaxial strain", "about": "These values are gathered from the members' own records, and the series may have further members that aren't given here. A pair of members is compared in the methods that have both. The methods disagree on it if two put it in opposite orders, each by more than any stated margin, and it's otherwise too close to tell if one is within that margin. Signs are counted likewise. A percentage is null where the mean size is within the margin. Agreement between methods doesn't show that they're right.", "quantities": [{"quantity": "the wall's energy, in mJ/m²", "methods_and_checks": ["Plane-wave PAW DFT at 0 K in the DFT code. r²SCAN+rVV10, r²SCAN and PBEsol each have their own structures, and the LDA and HSE06 are single points on the first's, scaled to their own lattices. No directly measured wall energy was found to check these against."], "members": [{"member": "−4%", "r²SCAN+rVV10": 300.7, "r²SCAN": 280.4, "PBEsol": 296.0, "LDA": 332.2, "HSE06": 272.8}, {"member": "−2%", "r²SCAN+rVV10": 276.4, "r²SCAN": 258.3, "PBEsol": 270.3, "LDA": 302.9, "HSE06": 249.6}, {"member": "0%", "r²SCAN+rVV10": 253.3, "r²SCAN": 237.2, "PBEsol": 245.9, "LDA": 275.6, "HSE06": 228.7}, {"member": "+2%", "r²SCAN+rVV10": 231.9, "r²SCAN": 217.7, "PBEsol": 223.3, "LDA": 249.9, "HSE06": 209.0}, {"member": "+4%", "r²SCAN+rVV10": 212.5, "r²SCAN": 199.9, "PBEsol": 203.3, "LDA": 226.7, "HSE06": 191.0}], "agreement": {"margin": 2.0, "all methods": {"on_each_member's_sign": {"agree": 5, "disagree": 0}, "on_each_pair's_order": {"agree": 10, "disagree": 0}}, "r²SCAN against r²SCAN+rVV10": {"on_each_member's_sign": {"agree": 5, "disagree": 0}, "on_each_pair's_order": {"agree": 10, "disagree": 0}, "mean_difference": -16.3, "mean_absolute_difference_as_percent_of_the_mean_size": 6.4, "mean_absolute_difference_in_changes_between_members_as_percent_of_their_mean_size": 8.7}, "PBEsol against r²SCAN+rVV10": {"on_each_member's_sign": {"agree": 5, "disagree": 0}, "on_each_pair's_order": {"agree": 10, "disagree": 0}, "mean_difference": -7.2, "mean_absolute_difference_as_percent_of_the_mean_size": 2.8, "mean_absolute_difference_in_changes_between_members_as_percent_of_their_mean_size": 5.2}, "LDA against r²SCAN+rVV10": {"on_each_member's_sign": {"agree": 5, "disagree": 0}, "on_each_pair's_order": {"agree": 10, "disagree": 0}, "mean_difference": 22.5, "mean_absolute_difference_as_percent_of_the_mean_size": 8.8, "mean_absolute_difference_in_changes_between_members_as_percent_of_their_mean_size": 19.5}, "HSE06 against r²SCAN+rVV10": {"on_each_member's_sign": {"agree": 5, "disagree": 0}, "on_each_pair's_order": {"agree": 10, "disagree": 0}, "mean_difference": -24.7, "mean_absolute_difference_as_percent_of_the_mean_size": 9.7, "mean_absolute_difference_in_changes_between_members_as_percent_of_their_mean_size": 7.6}}}, {"quantity": "the barrier to one step of the whole wall, in mJ/m²", "methods_and_checks": ["Plane-wave PAW DFT at 0 K in the DFT code. r²SCAN+rVV10, r²SCAN and PBEsol each have their own structures, and the LDA and HSE06 are single points on the first's, scaled to their own lattices. These barriers are for a periodic cell, and none has been checked against a measurement. In AlN eight defects' effects on one changed by 100% of their mean size, on average, in a cell of twice the area."], "members": [{"member": "−4%", "r²SCAN+rVV10": 188.4, "r²SCAN": 185.1, "PBEsol": 181.7, "LDA": 199.5, "HSE06": 186.5}, {"member": "−2%", "r²SCAN+rVV10": 162.5, "r²SCAN": 160.2, "PBEsol": 155.2, "LDA": 170.2, "HSE06": 161.1}, {"member": "0%", "r²SCAN+rVV10": 143.5, "r²SCAN": 142.1, "PBEsol": 135.6, "LDA": 148.1, "HSE06": 142.8}, {"member": "+2%", "r²SCAN+rVV10": 128.9, "r²SCAN": 128.6, "PBEsol": 121.0, "LDA": 130.5, "HSE06": 128.7}, {"member": "+4%", "r²SCAN+rVV10": 119.5, "r²SCAN": 118.7, "PBEsol": 109.3, "LDA": 118.1, "HSE06": 119.8}], "agreement": {"margin": 2.0, "all methods": {"on_each_member's_sign": {"agree": 5, "disagree": 0}, "on_each_pair's_order": {"agree": 10, "disagree": 0}}, "r²SCAN against r²SCAN+rVV10": {"on_each_member's_sign": {"agree": 5, "disagree": 0}, "on_each_pair's_order": {"agree": 10, "disagree": 0}, "mean_difference": -1.62, "mean_absolute_difference_as_percent_of_the_mean_size": 1.1, "mean_absolute_difference_in_changes_between_members_as_percent_of_their_mean_size": 4.4}, "PBEsol against r²SCAN+rVV10": {"on_each_member's_sign": {"agree": 5, "disagree": 0}, "on_each_pair's_order": {"agree": 10, "disagree": 0}, "mean_difference": -8.0, "mean_absolute_difference_as_percent_of_the_mean_size": 5.4, "mean_absolute_difference_in_changes_between_members_as_percent_of_their_mean_size": 4.4}, "LDA against r²SCAN+rVV10": {"on_each_member's_sign": {"agree": 5, "disagree": 0}, "on_each_pair's_order": {"agree": 10, "disagree": 0}, "mean_difference": 4.72, "mean_absolute_difference_as_percent_of_the_mean_size": 3.6, "mean_absolute_difference_in_changes_between_members_as_percent_of_their_mean_size": 18.1}, "HSE06 against r²SCAN+rVV10": {"on_each_member's_sign": {"agree": 5, "disagree": 0}, "on_each_pair's_order": {"agree": 10, "disagree": 0}, "mean_difference": -0.78, "mean_absolute_difference_as_percent_of_the_mean_size": 0.6, "mean_absolute_difference_in_changes_between_members_as_percent_of_their_mean_size": 3.3}}}]}